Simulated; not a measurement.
{"material": "P2₁/c TlAsS₂(001) on F-43m CdS(100)", "family": "junctions of semiconductors and insulators", "design": {"substrate": "CdS F-43m", "film": "TlAsS2", "fit": 1}, "method": "One abrupt interface between two stoichiometric slabs in vacuum, at 0 K, with the film strained to the substrate. Indices are on the axes of each space group's standard setting. Each crystal was relaxed beforehand in r²SCAN+rVV10 in VASP. The learned potential PET-MAD ranked its faces and endings, and with D3 chose the arrangement, and but for magnetic metals and some other magnets set the film's thinning and inner displacements and each slab's far face, which DFT holds as they are. r²SCAN+rVV10 in our DFT code (PAW, 480 eV, dipole correction) relaxed up to 6 Å on each side of the interface, and the same atoms of each slab alone, for up to three pairs of endings. The values are those of the pair with the highest work of separation less the cost of its two cuts, which is the potential's less what the bare slabs gain in DFT. Band edges are those of the unstrained bulk crystals in HSE06, plus any spin–orbit shift from r²SCAN in VASP, lined up by the atoms' potentials in each slab's middle, and followed to the interface along any field there.", "check_against_measurements": {"summary": "The valence offsets were compared with published measurements on 103 pairs, whatever face was measured, and the conduction offsets on 40, many of them derived from measured gaps. They were 0.91 and 0.93 eV off (root mean square). Half of the valence offsets were within 0.38 eV, but 19 missed by over 1 eV, and the worst by 3.9 eV. Sorted afterwards, those with a face that is said to be made neutral by a partly filled plane, or with a warning of a field, did no better than predicting no change, and those with a gap of over 6 eV were about 1.2 eV off. The work and the dipole are unchecked. About a fifth of the library was added after this comparison: most of its magnets, ordered alloys and semimetals, every crystal of over 24 atoms, and those with Pr, Nd or a noble gas.", "properties": {"valence offset": {"bar": "missed, with a mean error in a change of 0.92 eV, against a bar of 0.35 and 1.76 for predicting no change", "least_change_taken_as_resolved": "0.95 eV"}, "conduction offset": {"bar": "missed, with a mean error in a change of 0.70 eV, against a bar of 0.35 and 1.42 for predicting no change", "least_change_taken_as_resolved": "0.95 eV"}}}, "known_limit": "Our DFT code often warns that a k-mesh, which is shifted off Γ, lacks the crystal's symmetry. For 107 bulk crystals with that warning, the HSE06 gaps were within 0.1 eV of VASP's. Its effect on the slabs is untested.", "warnings": ["Only those faces of TlAsS₂ that have small cells were tried, so it may have one of lower energy.", "Nothing tests how far the two crystals would react in time, or whether this interface could be grown. Other faces, endings or oxygen contents can give very different values."], "caution": "Some of these results are doubtful; see the notes after them.", "substrate": {"formula": "CdS", "space_group": "F-43m", "lattice_lengths_A": [5.862, 5.862, 5.862], "face": "(100)", "cells_in_the_ending": 2, "outer_planes_before_relaxing": "Cd, S₂ at 1.5 Å, Cd₂ at 2.9 Å", "on_the_relaxed_bare_face": "each element's outermost atom lies at a depth of 0.0 Å for Cd and 0.2 Å for S", "hse06_gap_eV": 2.11, "r2scan_rvv10_gap_without_spin_orbit_coupling_eV": 1.5, "spin_orbit_coupling_included": true, "bare_ionisation_energy_eV": 6.21, "bare_electron_affinity_eV": 4.1}, "film": {"formula": "TlAsS2", "space_group": "P2_1/c", "lattice_lengths_A": [6.108, 11.357, 12.302], "face": "(001)", "cells_in_the_ending": 1, "outer_planes_before_relaxing": "Tl, TlS at 0.7 Å, AsS at 1.1 Å, S₂ at 1.5 Å", "on_the_relaxed_bare_face": "each element's outermost atom lies at a depth of 0.0 Å for Tl, 0.8 Å for S and 1.0 Å for As", "note": "The lattice lengths are the unstrained crystal's, and the bare levels the strained film's.", "hse06_gap_eV": 2.16, "r2scan_rvv10_gap_without_spin_orbit_coupling_eV": 1.78, "spin_orbit_coupling_included": true, "bare_ionisation_energy_eV": 5.23, "bare_electron_affinity_eV": 3.08}, "fit": "1 cell of TlAsS₂(001) on 4 of CdS(100), with [100] along [001], in 68.7 Å² and 128 atoms; the film is strained by +3.2% and −4.0% in the plane and +1.1% along its normal", "values": {"valence_offset_eV": 0.25, "conduction_offset_eV": 0.3, "work_of_separation_J_per_m2": 0.47, "shortest_distance_across_A": 2.59, "interface_dipole_eV": -0.73, "alignment": "staggered (type II), with the lower conduction edge in CdS and the higher valence edge in TlAsS₂"}, "standard_errors": {}, "definitions": {"valence_offset_eV": "The film's valence edge less the substrate's.", "conduction_offset_eV": "The film's conduction edge less the substrate's.", "work_of_separation_J_per_m2": "The energy to part the interface into two relaxed slabs, with the film still strained.", "shortest_distance_across_A": "The shortest distance between an atom of the substrate and one of the film.", "interface_dipole_eV": "How far joining raises the film's levels against the substrate's, from where a common vacuum level puts them."}, "search": ["the learned potential PET-MAD, with D3's dispersion, relaxed 32 placings of 2 pairs of endings, and has a work of separation of 0.46 J/m² for this one", "CdS(100) is made neutral by a partly filled outer plane, and ends, before relaxing and in 2 cells of its face, in Cd, S₂ at 1.5 Å, Cd₂ at 2.9 Å", "TlAsS₂ ends, before relaxing and in one cell of its face, in Tl, TlS at 0.7 Å, AsS at 1.1 Å, S₂ at 1.5 Å"], "other_endings": ["in the same DFT with CdS ending in S, Cd₂ at 1.5 Å, S₂ at 2.9 Å, which ranks 0.45 J/m² behind: valence offset +1.54 eV, conduction offset +1.59 eV, dipole −1.05 eV and work of separation 0.32 J/m², with a bare ionisation energy of 7.82 eV for CdS and Tl–S nearest across (its joined cell's furthest atom, of Tl, moved 2.29 Å; less sure, for a rearranged joined cell)"], "bonding": "shortest distance across 2.59 Å (S–Cd, the film's atom first); contacts within 1.17 times their covalent radii and 0.7 Å of both atoms' shortest: S–Cd 1.5 per nm² at 2.59 Å, Tl–Cd 2.9 per nm² at 3.34–3.35 Å", "structure": {"cell_A": [[4.145, 4.145, 0.0], [-8.29, 8.29, 0.0], [0.0, 0.0, 60.48]], "symbols": "Cd S S Cd Cd S S Cd Cd S S Cd Cd S S Cd Cd S S Cd Cd S S Cd Cd S S Cd Cd S S Cd Cd S S Cd Cd S S Cd Cd S S Cd Cd S S Cd Cd S S Cd Cd S S Cd Cd S S Cd Cd S S Cd Tl Tl S As S S S As As S S S As S Tl Tl Tl Tl S As S S S As As S S S As S Tl Tl Tl Tl S As S S S As As S S S As S Tl Tl Tl Tl S As S S S As As S S S As S Tl Tl", "substrate_atoms": 64, "positions_from_the_learned_potential_A": [[0.0, 8.28, 7.33], [1.82, 4.14, 7.53], [-1.82, 4.14, 7.53], [-6.22, 10.36, 9.02], [2.07, 6.22, 9.02], [0.0, 2.06, 10.5], [-0.0, 6.23, 10.5], [-0.0, 0.0, 11.95], [-0.0, 4.15, 11.95], [2.07, 4.15, 13.42], [-2.07, 4.15, 13.42], [-2.07, 6.22, 14.88], [-2.07, 2.07, 14.88], [-0.0, 2.07, 16.35], [-0.0, 6.22, 16.35], [-4.15, 4.15, 17.82], [0.0, 4.15, 17.82], [2.07, 4.15, 19.28], [-2.07, 4.15, 19.28], [2.07, 2.07, 20.75], [-2.07, 2.07, 20.75], [-0.0, 2.07, 22.21], [-0.0, 6.22, 22.21], [-4.15, 4.15, 23.68], [0.0, 4.15, 23.68], [2.07, 4.16, 25.14], [-2.06, 4.07, 25.11], [-2.02, 6.12, 26.54], [-1.97, 2.05, 26.67], [0.02, 1.89, 28.22], [0.01, 6.4, 28.0], [0.03, 4.16, 29.01], [-4.14, 12.43, 7.33], [-2.32, 8.29, 7.53], [-5.96, 8.29, 7.53], [-2.07, 6.21, 9.02], [-2.07, 10.36, 9.02], [-4.14, 6.21, 10.5], [-4.15, 10.38, 10.5], [-4.15, 4.15, 11.95], [-4.15, 8.29, 11.95], [-2.07, 8.29, 13.42], [-6.22, 8.29, 13.42], [2.07, 2.07, 14.88], [-6.22, 6.22, 14.88], [-4.15, 6.22, 16.35], [-4.15, 10.36, 16.35], [-8.29, 8.29, 17.82], [-4.15, 8.29, 17.82], [-2.07, 8.29, 19.28], [-6.22, 8.29, 19.28], [-2.07, 6.22, 20.75], [-6.22, 6.22, 20.75], [-4.15, 6.22, 22.21], [-4.15, 10.36, 22.21], [-8.29, 8.29, 23.68], [-4.15, 8.29, 23.68], [-2.09, 8.26, 25.13], [-6.21, 8.36, 25.15], [2.0, 2.16, 26.67], [-2.12, 10.39, 26.52], [-4.16, 5.95, 27.98], [-4.13, 10.62, 28.11], [-4.13, 8.28, 28.26], [-0.43, 2.95, 53.15], [-4.44, 10.89, 52.7], [1.75, 4.8, 52.3], [0.13, 7.78, 52.11], [-2.26, 4.95, 52.06], [-1.58, 9.28, 51.72], [-6.3, 8.62, 51.7], [-4.51, 7.1, 51.51], [1.78, 5.13, 50.14], [0.26, 6.89, 49.94], [-0.38, 2.18, 49.94], [-4.27, 11.05, 49.65], [-7.17, 8.7, 49.54], [-4.23, 7.18, 49.35], [-2.09, 5.12, 49.01], [-2.16, 9.14, 48.45], [2.0, 2.8, 47.15], [-2.35, 2.62, 46.57], [-0.1, 0.64, 46.29], [-5.36, 7.43, 46.13], [-4.13, 9.23, 45.96], [-3.9, 5.67, 45.77], [-0.5, 4.94, 45.58], [-1.9, 6.8, 45.41], [0.18, 0.57, 44.13], [-6.26, 7.46, 43.96], [1.28, 2.59, 43.77], [-2.26, 2.81, 43.57], [-0.47, 4.06, 43.41], [-1.96, 7.09, 43.25], [-3.97, 9.33, 42.97], [-4.14, 4.97, 42.38], [1.96, 4.88, 41.13], [-6.48, 8.81, 40.54], [-0.21, 2.75, 40.25], [-1.71, 5.79, 40.1], [0.08, 7.04, 39.95], [-3.46, 7.27, 39.74], [-4.2, 10.69, 39.55], [-2.36, 9.28, 39.38], [-0.27, 3.04, 38.09], [-1.68, 4.9, 37.94], [1.73, 4.18, 37.75], [-6.32, 8.91, 37.55], [-5.08, 10.71, 37.38], [-2.08, 9.22, 37.22], [0.17, 7.22, 36.94], [-4.17, 7.05, 36.36], [-0.0, 0.66, 35.04], [-0.07, 4.65, 34.58], [2.05, 2.62, 34.15], [-3.23, 9.43, 34.0], [-6.15, 7.1, 33.87], [-1.71, 7.71, 33.64], [-2.42, 2.86, 33.55], [-3.85, 4.74, 33.39], [2.39, 2.68, 31.99], [-4.12, 9.48, 31.83], [3.57, 4.68, 31.79], [0.06, 4.96, 31.47], [1.92, 6.21, 31.38], [-3.79, 5.13, 31.27], [-6.15, 7.23, 30.77], [-1.68, 7.31, 30.37]], "relaxed_positions_A": [[0.0, 8.28, 7.33], [1.82, 4.14, 7.53], [-1.82, 4.14, 7.53], [-6.22, 10.36, 9.02], [2.07, 6.22, 9.02], [0.0, 2.06, 10.5], [-0.0, 6.23, 10.5], [0.0, 0.0, 11.95], [0.0, 4.15, 11.95], [2.07, 4.15, 13.42], [-2.07, 4.15, 13.42], [-2.07, 6.22, 14.88], [-2.07, 2.07, 14.88], [0.0, 2.07, 16.35], [0.0, 6.22, 16.35], [-4.15, 4.15, 17.82], [0.0, 4.15, 17.82], [2.07, 4.15, 19.28], [-2.07, 4.15, 19.28], [2.07, 2.07, 20.75], [-2.07, 2.07, 20.75], [0.0, 2.07, 22.21], [0.0, 6.22, 22.21], [-4.15, 4.15, 23.68], [0.0, 4.15, 23.68], [2.07, 4.16, 25.14], [-2.06, 4.07, 25.11], [-2.02, 6.13, 26.55], [-1.97, 2.05, 26.66], [0.02, 1.88, 28.21], [0.02, 6.38, 28.02], [0.02, 4.14, 29.01], [-4.14, 12.43, 7.33], [-2.32, 8.29, 7.53], [-5.96, 8.29, 7.53], [-2.07, 6.21, 9.02], [-2.07, 10.36, 9.02], [-4.14, 6.21, 10.5], [-4.15, 10.38, 10.5], [-4.15, 4.15, 11.95], [-4.15, 8.29, 11.95], [-2.07, 8.29, 13.42], [-6.22, 8.29, 13.42], [2.07, 2.07, 14.88], [-6.22, 6.22, 14.88], [-4.15, 6.22, 16.35], [-4.15, 10.36, 16.35], [-8.29, 8.29, 17.82], [-4.15, 8.29, 17.82], [-2.07, 8.29, 19.28], [-6.22, 8.29, 19.28], [-2.07, 6.22, 20.75], [-6.22, 6.22, 20.75], [-4.15, 6.22, 22.21], [-4.15, 10.36, 22.21], [-8.29, 8.29, 23.68], [-4.15, 8.29, 23.68], [-2.09, 8.27, 25.14], [-6.21, 8.36, 25.16], [2.01, 2.16, 26.67], [-2.12, 10.39, 26.53], [-4.17, 5.94, 27.98], [-4.13, 10.62, 28.13], [-4.14, 8.28, 28.29], [-0.36, 2.92, 53.12], [-4.37, 10.86, 52.67], [1.82, 4.77, 52.28], [0.2, 7.76, 52.08], [-2.19, 4.93, 52.03], [-1.51, 9.25, 51.69], [-6.23, 8.59, 51.67], [-4.44, 7.07, 51.48], [1.85, 5.11, 50.12], [0.33, 6.87, 49.91], [-0.32, 2.15, 49.91], [-4.21, 11.03, 49.62], [-7.1, 8.68, 49.51], [-4.16, 7.16, 49.32], [-2.02, 5.09, 48.98], [-2.09, 9.11, 48.43], [2.07, 2.77, 47.13], [-2.28, 2.6, 46.54], [-0.03, 0.61, 46.26], [-5.29, 7.4, 46.1], [-4.06, 9.2, 45.93], [-3.83, 5.64, 45.74], [-0.43, 4.91, 45.55], [-1.83, 6.77, 45.38], [0.25, 0.55, 44.1], [-6.19, 7.43, 43.93], [1.35, 2.56, 43.74], [-2.19, 2.79, 43.54], [-0.4, 4.04, 43.38], [-1.89, 7.06, 43.23], [-3.9, 9.3, 42.94], [-4.07, 4.94, 42.35], [2.03, 4.85, 41.1], [-6.41, 8.79, 40.51], [-0.14, 2.73, 40.22], [-1.64, 5.77, 40.07], [0.15, 7.02, 39.92], [-3.39, 7.24, 39.71], [-4.13, 10.66, 39.52], [-2.29, 9.25, 39.35], [-0.2, 3.02, 38.07], [-1.61, 4.88, 37.91], [1.8, 4.15, 37.72], [-6.25, 8.89, 37.52], [-5.02, 10.69, 37.35], [-2.01, 9.19, 37.19], [0.24, 7.2, 36.91], [-4.1, 7.02, 36.33], [0.03, 0.64, 35.05], [-0.1, 4.65, 34.58], [2.03, 2.65, 34.16], [-3.23, 9.44, 33.99], [-6.13, 7.09, 33.87], [-1.72, 7.71, 33.64], [-2.44, 2.86, 33.55], [-3.86, 4.76, 33.39], [2.37, 2.7, 32.0], [-4.12, 9.51, 31.82], [3.57, 4.7, 31.79], [0.04, 4.93, 31.48], [1.89, 6.21, 31.38], [-3.79, 5.15, 31.26], [-6.12, 7.24, 30.78], [-1.69, 7.33, 30.38]], "largest_force_eV_per_A": 0.014}, "notes_on_the_results": {"warnings": ["CdS's bare levels, and so the dipole, are those of its partly filled plane, and may be far from a real surface's. So may the line-up, where the crystals hardly bond.", "The joined cell has rearranged, moving an atom of Cd in CdS by 1.3 Å, and another search could end elsewhere.", "Alone, the slab of CdS has rearranged, moving an atom of Cd by 1.2 Å, much as in the joined cell. Its bare levels are that slab's, and the work is measured against it."]}, "run_times": ["structure search with the learned potential PET-MAD and D3 (128 atoms): 291 s on 16 vCPUs (AMD EPYC).", "r²SCAN+rVV10 potentials and edges of a bulk crystal in our DFT code, 2 runs (2 to 32 atoms): 12 to 13 s each on 16 vCPUs (AMD EPYC, Intel Xeon).", "HSE06 band edges of a bulk crystal in our DFT code (2 atoms): 7 s on 16 vCPUs (Intel Xeon).", "HSE06 band edges of a bulk crystal in our DFT code (32 atoms): 22 s on 60 vCPUs (AMD EPYC).", "r²SCAN+rVV10 relaxation of a slab in our DFT code, 5 runs (64 to 128 atoms): 46 to 788 s each on 16 vCPUs (AMD EPYC, Intel Xeon).", "r²SCAN+rVV10 single point of a slab in our DFT code, 5 runs (64 to 128 atoms): 36 to 418 s each on 16 vCPUs (AMD EPYC, Intel Xeon)."]}